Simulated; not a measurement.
{"material": "I-43m Li₃NbO₄(100) on P4₂/ncm AuI(001)", "family": "junctions of semiconductors and insulators", "design": {"substrate": "AuI", "film": "Li3NbO4", "fit": 1}, "method": "One abrupt interface between two stoichiometric slabs in vacuum, at 0 K, with the film strained to the substrate. Indices are on the axes of each space group's standard setting. Each crystal was relaxed beforehand in r²SCAN+rVV10 in VASP. The learned potential PET-MAD ranked its faces and endings, and with D3 chose the arrangement, and but for magnetic metals and some other magnets set the film's thinning and inner displacements and each slab's far face, which DFT holds as they are. r²SCAN+rVV10 in our DFT code (PAW, 480 eV, dipole correction) relaxed up to 6 Å on each side of the interface, and the same atoms of each slab alone, for up to three pairs of endings. The values are those of the pair with the highest work of separation less the cost of its two cuts, which is the potential's less what the bare slabs gain in DFT. Band edges are those of the unstrained bulk crystals in HSE06, plus any spin–orbit shift from r²SCAN in VASP, lined up by the atoms' potentials in each slab's middle, and followed to the interface along any field there.", "check_against_measurements": {"summary": "The valence offsets were compared with published measurements on 103 pairs, whatever face was measured, and the conduction offsets on 40, many of them derived from measured gaps. They were 0.91 and 0.93 eV off (root mean square). Half of the valence offsets were within 0.38 eV, but 19 missed by over 1 eV, and the worst by 3.9 eV. Sorted afterwards, those with a face that is said to be made neutral by a partly filled plane, or with a warning of a field, did no better than predicting no change, and those with a gap of over 6 eV were about 1.2 eV off. The work and the dipole are unchecked. About a fifth of the library was added after this comparison: most of its magnets, ordered alloys and semimetals, every crystal of over 24 atoms, and those with Pr, Nd or a noble gas.", "properties": {"valence offset": {"bar": "missed, with a mean error in a change of 0.92 eV, against a bar of 0.35 and 1.76 for predicting no change", "least_change_taken_as_resolved": "0.95 eV"}, "conduction offset": {"bar": "missed, with a mean error in a change of 0.70 eV, against a bar of 0.35 and 1.42 for predicting no change", "least_change_taken_as_resolved": "0.95 eV"}}}, "warnings": ["Only those faces of Li₃NbO₄ that have small cells were tried, so it may have one of lower energy.", "Nothing tests how far the two crystals would react in time, or whether this interface could be grown. Other faces, endings or oxygen contents can give very different values."], "substrate": {"formula": "AuI", "space_group": "P4_2/ncm", "lattice_lengths_A": [4.278, 4.278, 13.999], "face": "(001)", "cells_in_the_ending": 1, "outer_planes_before_relaxing": "I, Au₂ at 2.1 Å", "on_the_relaxed_bare_face": "each element's outermost atom lies at a depth of 0.0 Å for I and 2.2 Å for Au", "hse06_gap_eV": 2.1, "r2scan_rvv10_gap_without_spin_orbit_coupling_eV": 1.67, "spin_orbit_coupling_included": true, "bare_ionisation_energy_eV": 5.13, "bare_electron_affinity_eV": 3.03}, "film": {"formula": "Li3NbO4", "space_group": "I-43m", "lattice_lengths_A": [8.359, 8.359, 8.359], "face": "(100)", "cells_in_the_ending": 1, "outer_planes_before_relaxing": "Li₆Nb₂O₈, Li₆Nb₂O₈ at 2.3 Å", "on_the_relaxed_bare_face": "each element's outermost atom lies at a depth of 0.0 Å for O, 0.1 Å for Li and 0.3 Å for Nb", "note": "The lattice lengths are the unstrained crystal's, and the bare levels the strained film's.", "hse06_gap_eV": 5.48, "r2scan_rvv10_gap_without_spin_orbit_coupling_eV": 4.44, "spin_orbit_coupling_included": true, "bare_ionisation_energy_eV": 7.34, "bare_electron_affinity_eV": 1.86}, "fit": "1 cell of Li₃NbO₄(100) on 4 of AuI(001), with [001] along [100], in 73.2 Å² and 208 atoms; the film is strained by +2.3% and +2.3% in the plane and −1.9% along its normal", "values": {"valence_offset_eV": -2.22, "conduction_offset_eV": 1.16, "work_of_separation_J_per_m2": 0.28, "shortest_distance_across_A": 3.3, "interface_dipole_eV": -0.01, "alignment": "straddling (type I), with the lower conduction edge in AuI and the higher valence edge in AuI"}, "standard_errors": {}, "definitions": {"valence_offset_eV": "The film's valence edge less the substrate's.", "conduction_offset_eV": "The film's conduction edge less the substrate's.", "work_of_separation_J_per_m2": "The energy to part the interface into two relaxed slabs, with the film still strained.", "shortest_distance_across_A": "The shortest distance between an atom of the substrate and one of the film.", "interface_dipole_eV": "How far joining raises the film's levels against the substrate's, from where a common vacuum level puts them."}, "search": ["the learned potential PET-MAD, with D3's dispersion, relaxed 32 placings, and has a work of separation of 0.32 J/m² for this one", "AuI ends, before relaxing and in one cell of its face, in I, Au₂ at 2.1 Å", "Li₃NbO₄ ends, before relaxing and in one cell of its face, in Li₆Nb₂O₈, Li₆Nb₂O₈ at 2.3 Å"], "other_endings": [], "bonding": "shortest distance across 3.30 Å (Li–I, the film's atom first); contacts within 1.17 times their covalent radii and 0.7 Å of both atoms' shortest: Nb–I 1.4 per nm² at 3.54 Å", "structure": {"cell_A": [[8.555, 0.0, 0.0], [0.0, 8.555, 0.0], [0.0, 0.0, 53.76]], "symbols": "I Au Au I I Au Au I I Au Au I I Au Au I I Au Au I I Au Au I I Au Au I I Au Au I I Au Au I I Au Au I I Au Au I I Au Au I Li Li O O Li Li Li Li O O O O O O Nb Nb Nb Nb O O O O O O Li Li Li Li O O Li Li Li Li O O Li Li Li Li O O O O O O Nb Nb Nb Nb O O O O O O Li Li Li Li O O Li Li Li Li O O Li Li Li Li O O O O O O Nb Nb Nb Nb O O O O O O Li Li Li Li O O Li Li Li Li O O Li Li Li Li O O O O O O Nb Nb Nb Nb O O O O O O Li Li Li Li O O Li Li Li Li O O Li Li Li Li O O O O O O Nb Nb Nb Nb O O O O O O Li Li Li Li O O Li Li", "substrate_atoms": 48, "positions_from_the_learned_potential_A": [[0.0, 2.14, 6.92], [1.07, 1.07, 9.08], [3.21, 3.21, 9.09], [2.14, 0.0, 11.25], [0.0, 2.14, 13.95], [3.21, 1.07, 16.1], [1.07, 3.21, 16.1], [2.14, 0.0, 18.24], [0.0, 2.08, 20.94], [1.05, 1.0, 23.12], [3.16, 3.16, 23.12], [2.07, 8.46, 25.3], [0.0, 6.42, 6.92], [1.07, 5.35, 9.08], [3.21, 7.49, 9.09], [2.14, 4.28, 11.25], [0.0, 6.42, 13.95], [3.21, 5.35, 16.1], [1.07, 7.49, 16.1], [2.14, 4.28, 18.24], [0.0, 6.35, 20.94], [1.04, 5.28, 23.12], [3.17, 7.44, 23.12], [2.07, 4.19, 25.3], [4.28, 2.14, 6.92], [5.34, 1.07, 9.08], [7.49, 3.21, 9.09], [6.42, 0.0, 11.25], [4.28, 2.14, 13.95], [7.49, 1.07, 16.1], [5.35, 3.21, 16.1], [6.42, 0.0, 18.24], [4.25, 2.15, 20.94], [5.3, 1.04, 23.08], [7.46, 3.14, 23.08], [6.34, 8.46, 25.23], [4.28, 6.42, 6.92], [5.34, 5.35, 9.08], [7.49, 7.49, 9.09], [6.42, 4.28, 11.25], [4.28, 6.42, 13.95], [7.49, 5.35, 16.1], [5.35, 7.49, 16.1], [6.42, 4.28, 18.24], [4.25, 6.42, 20.94], [5.3, 5.3, 23.09], [7.47, 7.42, 23.08], [6.36, 4.19, 25.24], [7.37, 3.02, 46.72], [5.18, 0.83, 46.72], [1.08, 7.12, 46.83], [2.9, 5.31, 46.84], [2.99, 2.88, 46.76], [1.01, 0.99, 46.75], [5.34, 5.23, 46.76], [7.26, 7.2, 46.76], [2.99, 0.66, 46.8], [1.0, 3.2, 46.79], [7.55, 5.21, 46.79], [5.0, 7.21, 46.79], [5.22, 2.99, 46.66], [7.33, 0.87, 46.65], [0.87, 5.08, 46.54], [3.12, 7.34, 46.54], [7.49, 0.72, 44.82], [5.06, 3.14, 44.82], [3.06, 7.28, 44.7], [0.93, 5.14, 44.7], [7.33, 7.4, 44.68], [5.23, 5.02, 44.68], [3.19, 2.98, 44.68], [0.81, 0.89, 44.67], [7.29, 5.32, 44.67], [5.26, 7.1, 44.68], [1.11, 2.95, 44.67], [2.88, 0.92, 44.67], [7.23, 2.89, 44.63], [5.32, 0.98, 44.63], [0.94, 7.26, 44.52], [3.05, 5.15, 44.52], [3.03, 7.25, 42.72], [0.96, 5.17, 42.72], [5.33, 2.88, 42.71], [7.22, 0.99, 42.7], [7.3, 7.11, 42.66], [5.25, 5.31, 42.67], [1.09, 0.92, 42.67], [2.9, 2.95, 42.67], [7.31, 5.02, 42.65], [5.23, 7.41, 42.65], [3.19, 0.89, 42.64], [0.8, 2.98, 42.64], [0.94, 7.26, 42.57], [3.05, 5.17, 42.57], [5.07, 0.72, 42.53], [7.48, 3.14, 42.53], [3.2, 5.01, 40.71], [0.79, 7.42, 40.71], [7.32, 2.99, 40.67], [5.23, 0.88, 40.67], [3.05, 3.13, 40.58], [0.95, 0.74, 40.58], [7.47, 7.25, 40.58], [5.08, 5.17, 40.58], [3.02, 1.03, 40.57], [0.97, 2.84, 40.57], [5.38, 7.25, 40.57], [7.17, 5.17, 40.57], [2.93, 7.17, 40.52], [1.06, 5.25, 40.52], [5.24, 2.96, 40.47], [7.3, 0.92, 40.47], [7.3, 2.97, 38.67], [5.25, 0.9, 38.67], [1.04, 7.15, 38.61], [2.96, 5.27, 38.61], [3.03, 2.83, 38.57], [0.96, 1.04, 38.56], [5.37, 5.19, 38.57], [7.18, 7.23, 38.57], [3.04, 0.74, 38.56], [0.96, 3.13, 38.55], [7.47, 5.16, 38.55], [5.08, 7.26, 38.55], [5.22, 2.98, 38.47], [7.33, 0.89, 38.47], [0.79, 5.0, 38.43], [3.2, 7.42, 38.43], [7.48, 0.73, 36.61], [5.06, 3.14, 36.61], [3.04, 7.27, 36.57], [0.95, 5.15, 36.57], [7.32, 7.41, 36.49], [5.23, 5.02, 36.48], [3.19, 2.97, 36.48], [0.8, 0.9, 36.48], [7.3, 5.31, 36.47], [5.25, 7.11, 36.47], [1.11, 2.97, 36.47], [2.89, 0.9, 36.47], [7.21, 2.89, 36.42], [5.33, 0.97, 36.42], [0.96, 7.24, 36.37], [3.03, 5.19, 36.37], [3.02, 7.24, 34.57], [0.97, 5.18, 34.57], [5.31, 2.88, 34.51], [7.23, 1.0, 34.51], [7.31, 7.11, 34.47], [5.24, 5.32, 34.46], [1.09, 0.92, 34.47], [2.9, 2.95, 34.47], [7.31, 5.02, 34.46], [5.24, 7.41, 34.45], [3.19, 0.88, 34.45], [0.8, 2.98, 34.45], [0.94, 7.26, 34.37], [3.05, 5.17, 34.37], [5.07, 0.72, 34.33], [7.48, 3.14, 34.33], [3.2, 5.01, 32.51], [0.8, 7.42, 32.51], [7.32, 2.98, 32.48], [5.22, 0.89, 32.47], [3.03, 3.14, 32.38], [0.96, 0.74, 32.38], [7.48, 7.26, 32.39], [5.07, 5.17, 32.4], [3.02, 1.04, 32.36], [0.98, 2.82, 32.36], [5.36, 7.23, 32.38], [7.19, 5.19, 32.38], [2.95, 7.16, 32.33], [1.05, 5.27, 32.33], [5.23, 2.98, 32.32], [7.31, 0.89, 32.32], [7.34, 2.96, 30.52], [5.21, 0.9, 30.52], [1.06, 7.18, 30.4], [2.94, 5.25, 30.4], [3.0, 2.85, 30.31], [1.0, 1.03, 30.31], [5.41, 5.2, 30.4], [7.14, 7.23, 30.39], [3.06, 0.75, 30.34], [0.93, 3.12, 30.33], [7.48, 5.18, 30.38], [5.08, 7.25, 30.38], [5.24, 3.04, 30.35], [7.32, 0.84, 30.35], [0.79, 5.0, 30.21], [3.21, 7.43, 30.21], [7.35, 0.75, 28.51], [5.2, 3.12, 28.51], [3.1, 7.24, 28.37], [0.9, 5.19, 28.37], [7.23, 7.43, 28.29], [5.32, 5.0, 28.3], [3.34, 2.98, 28.24], [0.66, 0.89, 28.25], [7.31, 5.41, 28.29], [5.24, 7.04, 28.29], [0.75, 2.89, 28.23], [3.27, 0.98, 28.24], [7.22, 2.81, 28.22], [5.33, 1.05, 28.25], [0.93, 7.33, 28.29], [3.09, 5.11, 28.29]], "relaxed_positions_A": [[0.0, 2.14, 6.92], [1.07, 1.07, 9.08], [3.21, 3.21, 9.09], [2.14, 0.0, 11.25], [0.0, 2.14, 13.95], [3.21, 1.07, 16.1], [1.07, 3.21, 16.1], [2.14, 0.0, 18.24], [-0.0, 2.07, 20.96], [1.04, 1.01, 23.13], [3.16, 3.16, 23.13], [2.06, 8.46, 25.3], [0.0, 6.42, 6.92], [1.07, 5.35, 9.08], [3.21, 7.49, 9.09], [2.14, 4.28, 11.25], [0.0, 6.42, 13.95], [3.21, 5.35, 16.1], [1.07, 7.49, 16.1], [2.14, 4.28, 18.24], [-0.0, 6.35, 20.97], [1.04, 5.28, 23.13], [3.16, 7.44, 23.14], [2.08, 4.19, 25.29], [4.28, 2.14, 6.92], [5.34, 1.07, 9.08], [7.49, 3.21, 9.09], [6.42, 0.0, 11.25], [4.28, 2.14, 13.95], [7.49, 1.07, 16.1], [5.35, 3.21, 16.1], [6.42, 0.0, 18.24], [4.25, 2.14, 20.96], [5.3, 1.04, 23.09], [7.46, 3.14, 23.1], [6.31, 8.45, 25.23], [4.28, 6.42, 6.92], [5.34, 5.35, 9.08], [7.49, 7.49, 9.09], [6.42, 4.28, 11.25], [4.28, 6.42, 13.95], [7.49, 5.35, 16.1], [5.35, 7.49, 16.1], [6.42, 4.28, 18.24], [4.25, 6.41, 20.98], [5.3, 5.29, 23.1], [7.46, 7.43, 23.1], [6.38, 4.2, 25.24], [7.38, 3.03, 46.73], [5.19, 0.84, 46.73], [1.09, 7.12, 46.84], [2.9, 5.32, 46.85], [2.99, 2.88, 46.77], [1.02, 0.99, 46.77], [5.34, 5.24, 46.77], [7.27, 7.21, 46.77], [3.0, 0.67, 46.81], [1.0, 3.2, 46.81], [7.55, 5.22, 46.8], [5.01, 7.22, 46.8], [5.22, 2.99, 46.67], [7.34, 0.88, 46.67], [0.88, 5.09, 46.55], [3.13, 7.34, 46.55], [7.49, 0.73, 44.83], [5.07, 3.15, 44.84], [3.07, 7.29, 44.71], [0.94, 5.14, 44.71], [7.33, 7.41, 44.69], [5.23, 5.03, 44.7], [3.19, 2.99, 44.69], [0.81, 0.89, 44.69], [7.3, 5.32, 44.69], [5.27, 7.11, 44.69], [1.12, 2.95, 44.68], [2.89, 0.92, 44.68], [7.23, 2.9, 44.64], [5.33, 0.98, 44.64], [0.94, 7.27, 44.53], [3.06, 5.16, 44.53], [3.03, 7.25, 42.73], [0.97, 5.18, 42.73], [5.33, 2.88, 42.72], [7.23, 1.0, 42.72], [7.3, 7.11, 42.68], [5.26, 5.32, 42.68], [1.1, 0.92, 42.68], [2.91, 2.95, 42.68], [7.32, 5.02, 42.66], [5.24, 7.41, 42.66], [3.2, 0.9, 42.66], [0.81, 2.98, 42.65], [0.94, 7.26, 42.58], [3.06, 5.17, 42.58], [5.07, 0.73, 42.54], [7.48, 3.15, 42.54], [3.21, 5.01, 40.72], [0.79, 7.43, 40.72], [7.32, 3.0, 40.68], [5.24, 0.88, 40.68], [3.05, 3.14, 40.6], [0.95, 0.74, 40.6], [7.48, 7.25, 40.59], [5.08, 5.18, 40.59], [3.02, 1.04, 40.58], [0.98, 2.84, 40.58], [5.39, 7.25, 40.58], [7.17, 5.18, 40.58], [2.94, 7.18, 40.53], [1.06, 5.26, 40.53], [5.25, 2.97, 40.48], [7.31, 0.92, 40.48], [7.3, 2.97, 38.68], [5.26, 0.91, 38.68], [1.04, 7.16, 38.63], [2.96, 5.28, 38.62], [3.04, 2.84, 38.58], [0.96, 1.05, 38.58], [5.38, 5.2, 38.58], [7.18, 7.24, 38.58], [3.04, 0.74, 38.57], [0.96, 3.14, 38.57], [7.48, 5.17, 38.56], [5.08, 7.27, 38.56], [5.22, 2.99, 38.48], [7.34, 0.9, 38.48], [0.79, 5.01, 38.44], [3.21, 7.43, 38.44], [7.49, 0.73, 36.62], [5.07, 3.15, 36.62], [3.05, 7.28, 36.58], [0.96, 5.16, 36.58], [7.33, 7.42, 36.5], [5.23, 5.02, 36.5], [3.2, 2.98, 36.49], [0.8, 0.9, 36.49], [7.3, 5.32, 36.48], [5.26, 7.12, 36.48], [1.11, 2.97, 36.48], [2.9, 0.9, 36.48], [7.22, 2.9, 36.43], [5.34, 0.98, 36.44], [0.97, 7.24, 36.38], [3.03, 5.2, 36.38], [3.02, 7.25, 34.58], [0.98, 5.18, 34.58], [5.32, 2.88, 34.53], [7.24, 1.0, 34.52], [7.32, 7.11, 34.48], [5.24, 5.33, 34.48], [1.1, 0.92, 34.48], [2.91, 2.96, 34.48], [7.32, 5.02, 34.47], [5.24, 7.41, 34.47], [3.2, 0.89, 34.46], [0.8, 2.99, 34.46], [0.94, 7.26, 34.38], [3.06, 5.17, 34.38], [5.07, 0.73, 34.34], [7.48, 3.15, 34.34], [3.2, 5.02, 32.52], [0.8, 7.42, 32.52], [7.33, 2.99, 32.49], [5.23, 0.89, 32.49], [3.03, 3.14, 32.39], [0.97, 0.74, 32.39], [7.48, 7.26, 32.4], [5.07, 5.18, 32.4], [3.03, 1.06, 32.37], [0.98, 2.82, 32.37], [5.37, 7.24, 32.39], [7.19, 5.2, 32.39], [2.95, 7.16, 32.33], [1.05, 5.27, 32.33], [5.24, 2.99, 32.33], [7.32, 0.89, 32.33], [7.35, 2.98, 30.53], [5.22, 0.9, 30.53], [1.06, 7.19, 30.4], [2.95, 5.25, 30.4], [3.01, 2.85, 30.31], [0.99, 1.03, 30.31], [5.41, 5.2, 30.39], [7.15, 7.24, 30.39], [3.07, 0.76, 30.34], [0.93, 3.13, 30.34], [7.48, 5.19, 30.38], [5.08, 7.25, 30.38], [5.25, 3.03, 30.34], [7.32, 0.85, 30.34], [0.8, 5.01, 30.21], [3.21, 7.43, 30.21], [7.36, 0.77, 28.5], [5.2, 3.12, 28.5], [3.09, 7.25, 28.37], [0.91, 5.19, 28.37], [7.23, 7.44, 28.27], [5.32, 5.0, 28.28], [3.34, 2.98, 28.23], [0.67, 0.91, 28.23], [7.31, 5.41, 28.28], [5.24, 7.04, 28.28], [0.78, 2.91, 28.23], [3.24, 0.98, 28.23], [7.21, 2.82, 28.19], [5.34, 1.06, 28.21], [0.93, 7.33, 28.29], [3.09, 5.11, 28.3]], "largest_force_eV_per_A": 0.031}, "run_times": ["structure search with the learned potential PET-MAD and D3 (208 atoms): 635 s on 16 vCPUs (AMD EPYC).", "r²SCAN+rVV10 potentials and edges of a bulk crystal in our DFT code, 2 runs (8 to 32 atoms): 5 to 9 s each on 16 vCPUs (AMD EPYC).", "HSE06 band edges of a bulk crystal in our DFT code (8 atoms): 18 s on 16 vCPUs (AMD EPYC).", "HSE06 band edges of a bulk crystal in our DFT code (32 atoms): 17 s on 60 vCPUs (AMD EPYC).", "r²SCAN+rVV10 relaxation of a slab in our DFT code, 3 runs (48 to 208 atoms): 102 to 1,049 s each on 16 vCPUs (Intel Xeon).", "r²SCAN+rVV10 single point of a slab in our DFT code, 3 runs (48 to 208 atoms): 97 to 846 s each on 16 vCPUs (Intel Xeon)."]}